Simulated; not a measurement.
{"material": "R-3m Pt₂Te₃(0001) on P-3m1 La₂O₂S(0001)", "family": "metals on semiconductors and insulators", "design": {"substrate": "La2O2S", "film": "Pt2Te3", "fit": 1}, "method": "One abrupt interface between two stoichiometric slabs in vacuum, at 0 K, with the film strained to the substrate. Indices are on the axes of each space group's standard setting. Each crystal was relaxed beforehand in r²SCAN+rVV10 in VASP. The learned potential PET-MAD ranked its faces and endings, and with D3 chose the arrangement, and but for magnetic metals and some other magnets set the film's thinning and inner displacements and each slab's far face, which DFT holds as they are. r²SCAN+rVV10 in our DFT code (PAW, 480 eV, dipole correction) relaxed up to 6 Å on each side of the interface, and the same atoms of each slab alone, for up to three pairs of endings. The values are those of the pair with the highest work of separation less the cost of its two cuts, which is the potential's less what the bare slabs gain in DFT. Band edges are those of the unstrained bulk crystals in HSE06, plus any spin–orbit shift from r²SCAN in VASP, lined up by the atoms' potentials in each slab's middle, and followed to the interface along any field there.", "check_against_measurements": {"summary": "The barriers were compared with published measurements on 249 pairs, whatever face was measured and with a pair's two barriers related by its measured gap, and were 0.45 eV off for electrons and 0.53 for holes (root mean square), with the largest misses on wide gaps. Their differences between two substrates under one metal beat predicting none, though for electrons only narrowly without the gaps of over 5 eV, but those between two metals on one substrate didn't: they were 0.44 eV off against 0.38, though 70% of those measured at 0.2 eV or more had the right sign. The works were compared with those of 62 pairs, mostly from liquid drops on ceramics or glass and then raised by 28% (the median by which the solid metals' calculated surface energies exceed their liquids' measured surface tensions), and were 0.76 J/m² too high on average, most of all on nitrides, SiC and diamond, and their differences were worse than predicting none (1.04 against 0.54 J/m²). The dipole is unchecked. Where two metals' barriers were calculated to differ by 0.65 eV or more, the measured difference was typically a third of that, so a ranking of metals is the calculation's, and may not hold in real contacts. The 25 electron barriers that were calculated at 0.6 eV or less, with 1.5 eV or more for holes, were 0.5 eV too low on average. About a fifth of the library was added after this comparison: most of its magnets, ordered alloys and semimetals, every crystal of over 24 atoms, and those with Pr, Nd or a noble gas. Eleven electron barriers with those metals, seven of them Cr's, were then 0.77 eV off, or 0.43 without Cr on BN, which was 2.2 eV too low. Three more were stopped unfinished.", "properties": {"electron barrier": {"bar": "missed, with an error in a change of substrate of 0.63 eV, against a bar of 0.40 and 1.31 for predicting no change", "least_change_taken_as_resolved": "0.65 eV"}, "hole barrier": {"bar": "missed, with an error in a change of substrate of 0.80 eV, against a bar of 0.40 and 1.71 for predicting no change", "least_change_taken_as_resolved": "0.8 eV"}}, "failed": {"a barrier's change between two metals on one substrate": "an error of 0.44 eV, against a bar of 0.40 and 0.38 for predicting no change", "work of separation": "an error in a change of 1.04 J/m², against a bar of 0.45 and 0.54 for predicting no change"}}, "known_limit": "Against measurements of liquid metals on crystals with a gap, this method's works of separation did worse than predicting no change. They are those of ideal, clean faces, and can be many times the measured ones, above all on diamond, SiC and nitrides.", "warnings": ["Nothing tests how far the two crystals would react in time, or whether this interface could be grown. Other faces, endings or oxygen contents can give very different values."], "substrate": {"formula": "La2O2S", "space_group": "P-3m1", "lattice_lengths_A": [4.042, 4.042, 6.931], "face": "(0001)", "cells_in_the_ending": 1, "outer_planes_before_relaxing": "O, La at 0.6 Å, S at 2.6 Å", "on_the_relaxed_bare_face": "each element's outermost atom lies at a depth of 0.0 Å for O, 0.6 Å for La and 2.5 Å for S", "hse06_gap_eV": 4.08, "r2scan_rvv10_gap_without_spin_orbit_coupling_eV": 3.34, "spin_orbit_coupling_included": true, "bare_ionisation_energy_eV": 5.58, "bare_electron_affinity_eV": 1.49}, "film": {"formula": "Pt2Te3", "space_group": "R-3m", "lattice_lengths_A": [4.014, 4.014, 51.778], "face": "(0001)", "cells_in_the_ending": 1, "outer_planes_before_relaxing": "Te, Pt at 1.4 Å, Te at 2.7 Å", "on_the_relaxed_bare_face": "each element's outermost atom lies at a depth of 0.0 Å for Te and 1.4 Å for Pt", "note": "The lattice lengths are the unstrained crystal's, and the bare levels the strained film's.", "bare_work_function_eV": 4.7}, "fit": "1 cell of Pt₂Te₃(0001) on 1 of La₂O₂S(0001), with [2-1-10] along [11-20], in 14.2 Å² and 25 atoms; the film is strained by +0.7% and +0.7% in the plane and −0.8% along its normal", "values": {"electron_barrier_eV": 2.76, "hole_barrier_eV": 1.32, "work_of_separation_J_per_m2": 0.51, "shortest_distance_across_A": 3.34, "interface_dipole_eV": 0.44}, "standard_errors": {}, "definitions": {"electron_barrier_eV": "The substrate's conduction edge less the Fermi level.", "hole_barrier_eV": "The Fermi level less the substrate's valence edge.", "work_of_separation_J_per_m2": "The energy to part the interface into two relaxed slabs, with the film still strained.", "shortest_distance_across_A": "The shortest distance between an atom of the substrate and one of the film.", "interface_dipole_eV": "How far joining raises the film's levels against the substrate's, from where a common vacuum level puts them."}, "search": ["the learned potential PET-MAD, with D3's dispersion, relaxed 32 placings, and has a work of separation of 0.71 J/m² for this one", "La₂O₂S ends, before relaxing and in one cell of its face, in O, La at 0.6 Å, S at 2.6 Å", "Pt₂Te₃ ends, before relaxing and in one cell of its face, in Te, Pt at 1.4 Å, Te at 2.7 Å"], "other_endings": [], "bonding": "shortest distance across 3.34 Å (Te–O, the film's atom first); contacts within 1.17 times their covalent radii and 0.7 Å of both atoms' shortest: Te–La 21.2 per nm² at 3.75 Å", "structure": {"cell_A": [[4.042, 0.0, 0.0], [-2.021, 3.501, 0.0], [0.0, 0.0, 50.4]], "symbols": "O La S La O O La S La O O La S La O Te Pt Te Te Pt Pt Te Te Pt Te", "substrate_atoms": 15, "positions_from_the_learned_potential_A": [[-0.01, 2.33, 7.28], [2.02, 1.16, 7.85], [4.04, 0.0, 9.82], [-0.01, 2.33, 11.77], [2.02, 1.17, 12.4], [-0.0, 2.33, 14.18], [2.02, 1.17, 14.82], [0.0, 0.0, 16.76], [-0.0, 2.33, 18.7], [2.02, 1.17, 19.34], [-0.0, 2.33, 21.12], [2.02, 1.17, 21.76], [4.04, 0.0, 23.67], [-0.0, 2.34, 25.68], [2.02, 1.17, 26.14], [2.02, 3.49, 43.12], [2.02, 1.16, 41.74], [-0.0, 2.33, 40.38], [0.0, 0.0, 37.7], [2.02, 1.17, 36.51], [0.0, 2.34, 35.05], [0.0, 0.0, 33.86], [2.01, 1.17, 31.21], [-0.01, 2.33, 29.84], [4.03, 0.0, 28.5]], "relaxed_positions_A": [[-0.01, 2.33, 7.28], [2.02, 1.16, 7.85], [4.04, 0.0, 9.82], [-0.01, 2.33, 11.77], [2.02, 1.17, 12.4], [0.0, 2.33, 14.18], [2.02, 1.17, 14.82], [0.0, 0.0, 16.76], [0.0, 2.33, 18.7], [2.02, 1.17, 19.34], [0.0, 2.33, 21.12], [2.02, 1.17, 21.75], [4.04, 0.0, 23.69], [-0.0, 2.34, 25.63], [2.02, 1.17, 26.17], [2.03, 3.48, 43.15], [2.03, 1.15, 41.77], [0.01, 2.31, 40.41], [0.01, -0.01, 37.72], [2.04, 1.16, 36.54], [0.01, 2.33, 35.08], [0.01, -0.01, 33.89], [2.01, 1.17, 31.27], [-0.01, 2.34, 29.91], [4.04, 0.0, 28.57]], "largest_force_eV_per_A": 0.019}, "run_times": ["structure search with the learned potential PET-MAD and D3 (25 atoms): 110 s on 16 vCPUs (AMD EPYC).", "r²SCAN+rVV10 potentials and edges of a bulk crystal in our DFT code (5 atoms): 5 s on 16 vCPUs (AMD EPYC).", "HSE06 band edges of a bulk crystal in our DFT code (5 atoms): 8 s on 16 vCPUs (AMD EPYC).", "r²SCAN+rVV10 relaxation of a slab in our DFT code, 3 runs (10 to 25 atoms): 20 to 310 s each on 16 vCPUs (Intel Xeon).", "r²SCAN+rVV10 single point of a slab in our DFT code, 3 runs (10 to 25 atoms): 30 to 70 s each on 16 vCPUs (AMD EPYC, Intel Xeon)."]}